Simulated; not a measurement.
{"material": "amorphous Si₈₀La₂₀ oxide", "family": "silicate, aluminate and oxynitride glasses", "design": {"Al": 0, "Mg": 0, "Sr": 0, "La": 20, "Y": 0, "Sc": 0, "Ta": 0, "Ti": 0, "nitrogen": 0}, "nominal_atomic_percent": {"Si": 27.59, "La": 6.9, "O": 65.52}, "method": "One small cell of this glass, which a learned potential quenched from the melt. r²SCAN in the DFT code relaxed the atoms without spin, in a cell whose volume the potential had set, and HSE06 was run on the result. A gap lies between a cell's highest filled and lowest empty levels at Γ, so tail and defect states count. The formation energy is from the elements' crystals and O₂ and N₂ molecules, with no correction. The quench is many orders of magnitude faster than any real melt's, and the glass has no hydrogen or pores, so a deposited film may be denser or lighter. This composition may crystallise or unmix when it is really melted.", "check_against_measurements": "None of these values has been checked against measurements.", "atoms_in_the_cell": {"La": 4, "O": 52, "Si": 23}, "shows_crystalline_order": false, "formation_energy_ev_per_atom": -3.035, "r2scan_gap_ev": 4.915, "hse06_gap_ev": 6.081, "relaxation": {"converged": true, "steps": 9, "energy_change_ev": -0.163, "largest_force_left_ev_per_angstrom": 0.033}, "structure_from_the_learned_potential": {"cubic_cell_side_angstrom": 10.593, "positions_angstrom": {"La": [[0.047, 7.28, 1.206], [4.045, 0.292, 5.263], [3.306, 7.757, 2.687], [7.56, 0.401, 6.765]], "O": [[6.827, 5.157, 1.542], [2.135, 8.694, 0.695], [4.308, 3.78, 7.727], [7.696, 9.097, 4.559], [3.367, 8.371, 6.869], [4.252, 4.64, 1.948], [6.926, 2.708, 8.012], [3.842, 9.235, 9.167], [1.144, 7.409, 3.294], [2.883, 0.625, 0.02], [8.475, 4.236, 4.978], [0.205, 5.196, 4.235], [9.544, 3.62, 8.368], [0.447, 1.5, 8.068], [9.302, 5.653, 0.491], [10.163, 2.752, 3.631], [6.348, 4.679, 6.427], [8.357, 1.265, 2.462], [4.571, 9.291, 0.96], [10.318, 9.759, 9.395], [7.42, 6.615, 4.925], [5.017, 8.743, 4.169], [5.473, 2.069, 6.033], [5.342, 10.053, 7.101], [9.024, 7.477, 2.846], [6.1, 0.367, 3.461], [2.478, 9.694, 3.648], [0.776, 7.923, 7.843], [8.71, 1.307, 9.211], [1.689, 3.812, 8.276], [6.478, 0.491, 0.843], [3.606, 4.747, 9.98], [7.764, 3.629, 10.314], [8.687, 7.772, 8.538], [5.99, 4.663, 3.913], [1.754, 6.721, 5.699], [10.462, 0.112, 3.686], [0.367, 1.408, 0.091], [6.88, 8.84, 10.094], [2.03, 1.208, 4.973], [2.268, 3.152, 0.806], [2.073, 5.858, 1.288], [9.868, 7.497, 5.284], [7.056, 6.145, 9.753], [9.39, 9.731, 6.995], [5.851, 7.712, 8.066], [1.766, 1.201, 2.326], [8.519, 1.353, 5.092], [6.035, 2.692, 2.191], [6.744, 8.783, 2.113], [0.179, 3.414, 6.135], [2.828, 6.123, 7.975]], "Si": [[9.37, 1.327, 3.748], [10.289, 0.798, 9.348], [8.536, 7.659, 4.344], [4.64, 8.797, 7.831], [8.233, 2.881, 8.993], [7.145, 7.586, 9.07], [3.235, 9.625, 0.011], [7.086, 5.055, 5.043], [2.129, 7.312, 7.143], [3.112, 4.599, 8.458], [6.189, 9.503, 0.774], [6.389, 9.318, 3.604], [5.779, 4.281, 2.373], [9.958, 8.75, 8.105], [1.827, 1.616, 0.802], [5.697, 3.313, 7.017], [0.553, 6.732, 4.613], [0.363, 3.099, 7.69], [2.984, 4.61, 0.88], [10.045, 3.882, 4.765], [1.488, 0.39, 3.694], [7.809, 5.18, 0.25], [6.775, 1.282, 2.238]]}}, "structure_relaxed_by_dft": {"cubic_cell_side_angstrom": 10.593, "positions_angstrom": {"La": [[0.099, 7.221, 1.192], [4.042, 0.455, 5.265], [3.3, 7.866, 2.79], [7.523, 0.405, 6.77]], "O": [[6.779, 5.133, 1.448], [2.113, 8.748, 0.758], [4.371, 3.875, 7.718], [7.694, 9.077, 4.567], [3.307, 8.352, 6.955], [4.267, 4.471, 1.966], [6.994, 2.809, 7.954], [3.844, 9.18, 9.248], [1.138, 7.461, 3.325], [2.83, 0.656, 10.547], [8.554, 4.275, 5.052], [0.247, 5.215, 4.193], [9.622, 3.626, 8.374], [0.457, 1.474, 8.011], [9.228, 5.737, 0.404], [10.197, 2.758, 3.672], [6.36, 4.778, 6.359], [8.439, 1.258, 2.485], [4.52, 9.419, 1.042], [10.306, 9.771, 9.366], [7.377, 6.584, 4.662], [4.966, 8.838, 4.366], [5.512, 2.163, 6.022], [5.224, 10.145, 7.167], [9.049, 7.583, 2.747], [6.147, 0.347, 3.468], [2.497, 9.771, 3.74], [0.707, 7.891, 7.888], [8.706, 1.311, 9.116], [1.772, 3.71, 8.307], [6.652, 0.318, 0.879], [3.631, 4.719, 10.014], [7.82, 3.595, 10.301], [8.628, 7.821, 8.571], [6.11, 4.453, 3.848], [1.713, 6.746, 5.733], [10.483, 0.141, 3.78], [0.323, 1.431, 0.043], [6.784, 8.625, 10.231], [2.06, 1.358, 4.909], [2.19, 3.173, 0.811], [2.168, 5.866, 1.35], [9.804, 7.439, 5.242], [7.002, 6.023, 9.594], [9.374, 9.726, 6.96], [5.848, 7.784, 8.024], [1.729, 1.141, 2.27], [8.499, 1.389, 5.121], [6.103, 2.588, 2.043], [6.532, 8.61, 2.247], [0.279, 3.464, 6.138], [2.736, 6.09, 8.035]], "Si": [[9.392, 1.346, 3.808], [10.286, 0.802, 9.291], [8.532, 7.662, 4.238], [4.596, 8.842, 7.855], [8.285, 2.907, 8.949], [7.092, 7.533, 9.058], [3.207, 9.669, 0.05], [7.134, 5.026, 4.962], [2.075, 7.297, 7.198], [3.136, 4.585, 8.492], [6.146, 9.382, 0.879], [6.329, 9.297, 3.708], [5.818, 4.162, 2.296], [9.905, 8.763, 8.088], [1.775, 1.624, 0.767], [5.75, 3.411, 6.988], [0.544, 6.745, 4.618], [0.42, 3.081, 7.683], [3.002, 4.579, 0.915], [10.107, 3.913, 4.786], [1.49, 0.45, 3.709], [7.779, 5.166, 0.17], [6.864, 1.201, 2.228]]}}, "run_times": ["a learned potential's quench at 7 K/ps in LAMMPS, 4 melts to a run, 4 runs (400 to 403 atoms): 2,944 to 3,125 s each on 4 vCPUs (AMD EPYC, Intel Xeon).", "a learned potential's quench of 6 small cells in LAMMPS (81 atoms): 172 s on 4 vCPUs (AMD EPYC).", "r²SCAN relaxation, 6 runs (79 to 81 atoms): 51 to 128 s each on 16 vCPUs (Intel Xeon).", "r²SCAN single point, 6 runs (79 to 81 atoms): 8 to 15 s each on 16 vCPUs (Intel Xeon).", "HSE06 single point, 6 runs (79 to 81 atoms): 19 to 40 s each on 16 vCPUs (Intel Xeon)."]}